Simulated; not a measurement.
{"property": "wetting of a surface by a metal: the energies of its first pseudomorphic layers", "metal": "Ti", "substrate": "Al(110)", "series": ["Whole layers on Al(110), by the metal", "Whole layers of Ti, by the substrate"], "slab": "The slab was cut from the bulk crystal, and its lowest 3 atoms are held. Its cell has 11 atoms.", "method": "Plane-wave PAW DFT in our DFT code, with a dipole correction, a 17×12 k-mesh shifted off Γ and 0.15 eV of Gaussian smearing, from which the energies are extrapolated to none. r²SCAN+rVV10 (cutoff 450 eV) chose the structures. PBEsol (420 eV), rev-vdW-DF2 (420 eV) and RPBE (420 eV) relaxed those again wherever they give a value, with no wider search. Each of these has its own lattice constant. r²SCAN+rVV10 in VASP (600 eV) gives single points on r²SCAN+rVV10's structures, for which two starts of the spins were tried. In our DFT code each final energy had a search for lower electronic states with collinear spins, which doesn't try every magnetic order. There is no spin–orbit, zero-point or thermal term, and no vibrations were calculated. The free atom is in each method's lowest state, which needn't be the real atom's.", "search": "Each layer has one atom in the face's smallest cell. It was relaxed from each deep hollow of the best stack so far. The stacks of two and three were also built whole on the clean slab, with each layer in either of its two deepest places, and relaxed. Each method then relaxed the best again from a shifted start with no symmetry, while the other places may be saddles. The buried layer began as the first, with its atom and the substrate's top one swapped. The face's smallest cell allows nothing with a longer period, such as a slightly denser or looser layer, a dislocation, a ripple, or an alloy or antiferromagnetic order within a layer, any of which could lie lower. The clean face is unreconstructed too, which favours wetting where the real one reconstructs.", "definitions": "A layer's energy is the best stack's with it less the best without it, for each atom, over the unstrained bulk metal. If the first is negative, a whole layer is lower than large islands on this bare surface, so the metal wets it in equilibrium. If it's positive, this pseudomorphic layer alone doesn't wet.", "known_errors": "This method missed our own mark against measurements. In r²SCAN+rVV10 the first layer's sign gave the observed growth in 29 of 35 pairs, and wrongly said 'wets' in 1 and 'does not wet' in 5, while guessing that metals alone are wetted gets 29. Most of the latter misses are cobalt's. Real growth needn't be in equilibrium, and no nitride or carbide was among those pairs. On twelve of their own faces, metals' layers, which should be zero, were within 0.04 eV of it (about 1% of their cohesive energies). The smallest cell can hold a layer that isn't stable. ", "layers'_energies_over_the_bulk_metal_eV": {"layer 1": {"r²SCAN+rVV10": 0.33, "PBEsol": 0.38, "rev-vdW-DF2": 0.43, "RPBE": 0.33}, "layer 2": {"r²SCAN+rVV10": -0.09, "PBEsol": -0.15, "rev-vdW-DF2": -0.13, "RPBE": -0.12}, "layer 3": {"r²SCAN+rVV10": 0.08, "PBEsol": 0.04, "rev-vdW-DF2": 0.03, "RPBE": 0.05}}, "agreement_on_the_sign": {"layer 1": "all 4 methods agree", "layer 2": "all 4 methods agree", "layer 3": "too close to tell, as a value is within 0.04 eV of zero"}, "first_layer's_change_of_the_surface_energy_J_per_m2": {"r²SCAN+rVV10": 0.48, "PBEsol": 0.54, "rev-vdW-DF2": 0.6, "RPBE": 0.45}, "first_layer's_binding_against_free_atoms_eV": {"r²SCAN+rVV10": 4.54, "PBEsol": 5.44, "rev-vdW-DF2": 4.95, "RPBE": 4.48, "r²SCAN+rVV10 in VASP": 4.56}, "first_layer_buried_under_the_substrate's_top_layer_over_lying_on_it_eV": {"r²SCAN+rVV10": -1.1, "PBEsol": -1.09, "rev-vdW-DF2": -1.11, "RPBE": -1.01, "r²SCAN+rVV10 in VASP": -1.09}, "free_atom's_unpaired_electrons": {"r²SCAN+rVV10": 4.0, "PBEsol": 4.0, "rev-vdW-DF2": 3.5, "RPBE": 3.7, "r²SCAN+rVV10 in VASP": 4.0}, "bulk_metal_cohesive_energy_eV": {"r²SCAN+rVV10": 4.87, "PBEsol": 5.82, "rev-vdW-DF2": 5.38, "RPBE": 4.81}, "in_r²SCAN+rVV10": {"surface_cell_ang": [[2.821, 0.0], [0.0, 3.99]], "bulk_metal": "hcp, with a = 2.928 Å and c = 4.625 Å", "principal_strains_of_the_layers_percent": {"against fcc (110) at the same volume per atom": [-2.6, -2.6]}, "clean_slab": {"work_function_eV": 4.1}, "with 1 layer": {"neighbours_beneath_from_the_first_layer_up": ["1 Al at 2.73 Å and 4 Al at 2.77 Å, and straight above Al at a depth of 2.73 Å"], "Hirshfeld_moments_from_the_first_layer_up_muB": [1.5], "top_layer's_d_band_centre_within_-10_to_8_eV_of_the_Fermi_level_eV": 1.08, "work_function_eV": 4.03, "atoms_ang": ["Al 0.000 0.000 2.000", "Al 1.410 1.995 3.410", "Al 0.000 0.000 4.821", "Al 1.410 1.995 6.213", "Al 0.000 0.000 7.638", "Al 1.410 1.995 9.067", "Al 0.000 0.000 10.476", "Al 1.410 1.995 11.888", "Al 0.000 0.000 13.283", "Al 1.410 1.995 14.728", "Al 0.000 0.000 16.148", "Ti 1.410 1.995 17.453"]}, "with 2 layers": {"neighbours_beneath_from_the_first_layer_up": ["5 Al at 2.79 Å, and straight above Al at a depth of 2.79 Å", "1 Al at 2.77 Å and 4 Ti at 2.82 Å, and straight above Al at a depth of 2.77 Å"], "Hirshfeld_moments_from_the_first_layer_up_muB": [0.06, -0.64], "top_layer's_d_band_centre_within_-10_to_8_eV_of_the_Fermi_level_eV": 1.12, "work_function_eV": 3.25, "atoms_ang": ["Al 0.000 0.000 2.000", "Al 1.410 1.995 3.410", "Al 0.000 0.000 4.821", "Al 1.410 1.995 6.219", "Al 0.000 0.000 7.646", "Al 1.410 1.995 9.077", "Al 0.000 0.000 10.488", "Al 1.410 1.995 11.907", "Al 0.000 0.000 13.309", "Al 1.410 1.995 14.745", "Al 0.000 0.000 16.183", "Ti 1.410 1.995 17.539", "Ti 2.821 3.989 18.948"]}, "with 3 layers": {"neighbours_beneath_from_the_first_layer_up": ["5 Al at 2.82 Å, and straight above Al at a depth of 2.82 Å", "4 Ti at 2.85 Å and 1 Al at 2.87 Å, and straight above Al at a depth of 2.87 Å", "4 Ti at 2.79 Å and 1 Ti at 2.81 Å, and straight above Ti at a depth of 2.81 Å"], "Hirshfeld_moments_from_the_first_layer_up_muB": [0.07, -0.01, -0.45], "top_layer's_d_band_centre_within_-10_to_8_eV_of_the_Fermi_level_eV": 1.1, "work_function_eV": 3.36, "atoms_ang": ["Al 0.000 0.000 2.000", "Al 1.410 1.995 3.410", "Al 0.000 0.000 4.821", "Al 1.410 1.995 6.224", "Al 0.000 0.000 7.649", "Al 1.410 1.995 9.078", "Al 0.000 0.001 10.488", "Al 1.410 1.996 11.914", "Al 0.000 0.001 13.317", "Al 1.410 1.996 14.762", "Al 0.000 0.001 16.177", "Ti 1.410 1.996 17.582", "Ti 2.821 3.991 19.044", "Ti 4.232 5.986 20.392"]}, "with the buried layer": {"top_atoms_ang": ["Al 0.000 0.000 13.275", "Al 1.410 1.995 14.660", "Ti 0.000 0.000 16.060", "Al 1.410 1.995 17.350"]}}, "run_times": ["r²SCAN+rVV10 relaxation of a bulk metal in our DFT code, 2 runs (1 to 2 atoms): 7 to 12 s each on 8 vCPUs (AMD EPYC).", "r²SCAN+rVV10 relaxation of a clean slab in our DFT code (11 atoms): 31 s on 16 vCPUs (AMD EPYC).", "r²SCAN+rVV10 relaxation of whole layers, with the search for lower states, in our DFT code, 16 runs (12 to 14 atoms): 77 to 1,169 s each on 8 vCPUs (AMD EPYC, Intel Xeon).", "r²SCAN+rVV10 relaxation of whole layers from a shifted start, with no symmetry, in our DFT code, 4 runs (12 to 14 atoms): 45 to 172 s each on 8 vCPUs (AMD EPYC).", "PBEsol relaxation of a bulk metal in our DFT code, 2 runs (1 to 2 atoms): 5 to 9 s each on 8 vCPUs (AMD EPYC).", "PBEsol relaxation of a clean slab in our DFT code (11 atoms): 8 s on 16 vCPUs (AMD EPYC).", "PBEsol relaxation of whole layers, with the search for lower states, in our DFT code, 4 runs (12 to 14 atoms): 37 to 125 s each on 8 vCPUs (AMD EPYC).", "PBEsol relaxation of whole layers from a shifted start, with no symmetry, in our DFT code, 4 runs (12 to 14 atoms): 25 to 57 s each on 8 vCPUs (AMD EPYC).", "rev-vdW-DF2 relaxation of a bulk metal in our DFT code, 2 runs (1 to 2 atoms): 6 to 9 s each on 8 vCPUs (AMD EPYC).", "rev-vdW-DF2 relaxation of a clean slab in our DFT code (11 atoms): 10 s on 16 vCPUs (AMD EPYC).", "rev-vdW-DF2 relaxation of whole layers, with the search for lower states, in our DFT code, 4 runs (12 to 14 atoms): 51 to 81 s each on 8 vCPUs (AMD EPYC).", "rev-vdW-DF2 relaxation of whole layers from a shifted start, with no symmetry, in our DFT code, 4 runs (12 to 14 atoms): 28 to 70 s each on 8 vCPUs (AMD EPYC).", "RPBE relaxation of a bulk metal in our DFT code, 2 runs (1 to 2 atoms): 6 to 9 s each on 8 vCPUs (AMD EPYC).", "RPBE relaxation of a clean slab in our DFT code (11 atoms): 8 s on 16 vCPUs (AMD EPYC).", "RPBE relaxation of whole layers, with the search for lower states, in our DFT code, 4 runs (12 to 14 atoms): 34 to 93 s each on 8 vCPUs (AMD EPYC).", "RPBE relaxation of whole layers from a shifted start, with no symmetry, in our DFT code, 4 runs (12 to 14 atoms): 21 to 52 s each on 8 vCPUs (AMD EPYC).", "r²SCAN+rVV10 single point of a clean slab, with the search for lower states, in our DFT code (11 atoms): 29 s on 16 vCPUs (AMD EPYC).", "r²SCAN+rVV10 states of a free atom in our DFT code (1 atoms): 146 s on 8 vCPUs (AMD EPYC).", "PBEsol single point of a clean slab, with the search for lower states, in our DFT code (11 atoms): 23 s on 16 vCPUs (AMD EPYC).", "PBEsol states of a free atom in our DFT code (1 atoms): 24 s on 8 vCPUs (AMD EPYC).", "rev-vdW-DF2 single point of a clean slab, with the search for lower states, in our DFT code (11 atoms): 26 s on 16 vCPUs (AMD EPYC).", "rev-vdW-DF2 states of a free atom in our DFT code (1 atoms): 72 s on 8 vCPUs (AMD EPYC).", "RPBE single point of a clean slab, with the search for lower states, in our DFT code (11 atoms): 24 s on 16 vCPUs (AMD EPYC).", "RPBE states of a free atom in our DFT code (1 atoms): 65 s on 8 vCPUs (AMD EPYC)."]}